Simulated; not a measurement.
{"property": "nucleation of a metal on a surface: a small cluster, flat against heaped", "metal": "Cu", "atoms": 3, "substrate": "monolayer MoS₂", "series": ["Cu clusters on monolayer MoS₂, by the number of atoms", "Clusters of 3 atoms on monolayer MoS₂, by the metal", "Clusters of 3 Cu atoms, by the substrate"], "slab": "It's one free-standing layer. Its cell has 48 atoms.", "method": "Plane-wave PAW DFT, with a dipole correction, a 2×2 k-mesh and 0.03 eV of Gaussian smearing, from which the energies are extrapolated to none. r²SCAN+rVV10 (cutoff 450 eV) chose the structures. PBEsol (420 eV) and rev-vdW-DF2 (420 eV) relaxed those again wherever they give a value, with no wider search. Each of these has its own lattice constant. In the DFT code each final energy had a search for lower electronic states with collinear spins, which doesn't try every magnetic order. There is no spin–orbit, zero-point or thermal term, and no vibrations were calculated. The free atom is in each method's lowest state, which needn't be the real atom's.", "search": "The learned potentials PET-MAD-S v1.6.0 and PET-OMat-S v1.0.0 (with D3) and a third one relaxed 370 random, grown and altered starts, and any that split or came within 4.3 Å of its periodic image was dropped. r²SCAN+rVV10 at 450 eV on a 1×1 k-mesh shifted off Γ began to relax 17 of their low structures, and went on with 7, of which 4 had the full settings. A potential also chose some of the relaxations' steps, but every structure here ends on DFT's own forces (at most 0.06 eV/Å, or 0.08 in the other relaxed methods).", "definitions": "A cluster is heaped if an atom sits on top of others, or stands over 1.2 Å above one and clearly further from the slab, so an upright one counts. Any other is called flat, and can be tilted, puckered or even three-dimensional. Either may be a saddle. One under which a bond of the slab has parted counts apart, as reacted. Reactions, alloying and defects weren't searched for. But for their difference, the energies are of the lower of flat and heaped, and a positive binding is a gain.", "known_errors": "This method missed our own marks against measurements. In r²SCAN+rVV10, dimers' binding on metals had a median error of 47% (0.09 eV; always guessing the measured median gives 34%), too strong in 6 of 14, with the right sign in 10 of 11 changes over 0.1 eV. Lone atoms' binding, nearly all on metals, had a median error of 26% (0.53 eV; always guessing the measured median gives 15%), too strong in 21 of 26, with the right sign in 48 of 62 changes over 0.1 eV. Whether the flat cluster of six is the lower gave the observed wetting in 50 of 59 pairs, and wrongly said 'wets' in 9 and 'does not wet' in 0, while guessing that metals alone are wetted gets 50. No nitride, silica or passivated face was among these. A search of twice the effort from another seed, on 25 random pairs of this sort, ended over 0.1 eV lower for 8 of 129 structures and as much higher for 1 (by at most 1.2 eV, or 11% of that one's binding against free atoms). It found 6 forms that the first hadn't, and missed 3. With a denser mesh (and a metal one layer thicker) or a wider sheet, the binding per atom of 12 clusters of four against free atoms moved by at most 0.09 eV (2%). Heaped less flat moved by at most 0.11 eV (10% of its mean size), but for one case whose new search missed the lowest heap, by 2.0 eV.", "energies_eV": {"heaped less flat, for the whole cluster (positive if flat is lower)": {"r²SCAN+rVV10": -0.19, "PBEsol": -0.29, "rev-vdW-DF2": -0.19}, "binding per atom, against lone adatoms": {"r²SCAN+rVV10": 0.47, "PBEsol": 0.47, "rev-vdW-DF2": 0.55}, "binding of the last atom, against a lone adatom": {"r²SCAN+rVV10": 0.92, "PBEsol": 0.84, "rev-vdW-DF2": 0.92}, "energy per atom over the bulk metal": {"r²SCAN+rVV10": 1.88, "PBEsol": 1.81, "rev-vdW-DF2": 1.64}, "binding per atom, against free atoms": {"r²SCAN+rVV10": 2.25, "PBEsol": 2.26, "rev-vdW-DF2": 1.95}}, "agreement_on_the_sign": {"heaped less flat, for the whole cluster (positive if flat is lower)": "all 3 methods agree", "binding per atom, against lone adatoms": "all 3 methods agree"}, "structures_in_r²SCAN+rVV10": {"surface_cell_ang": [[12.69, 0.0], [6.34, 10.99]], "flat": {"shape": "planar", "raised_atoms": 0, "distances_between_neighbours_ang": [2.3, 2.31, 2.36], "each_atom's_nearest_in_the_slab_ang": ["S 2.18", "S 2.19", "S 2.17"], "heights_over_the_clean_slab's_highest_atom_but_H_ang": [2.13, 2.14, 2.11], "largest_move_of_a_slab_atom_but_H_ang": 0.05, "bader_charge_e": 0.59, "atoms'_Hirshfeld_moments_muB": [0.1, 0.1, 0.1], "moment_of_the_cell_muB": 1.0, "highest_filled_and_lowest_empty_level_on_the_mesh_from_the_vacuum_eV": [-4.0, -3.86], "binding_within_the_cluster_lifted_off_and_frozen_eV": 3.95, "binding_of_that_frozen_cluster_to_the_slab_eV": 2.61, "distance_to_its_periodic_image_ang": 10.3, "atoms_from_its_middle_ang": ["Cu 0.02 -1.35 0.01", "Cu -1.16 0.69 0.01", "Cu 1.14 0.66 -0.02"], "nearest_slab_atoms_ang": ["S 1.54 0.91 -2.13", "S -0.08 -1.90 -2.11", "S -1.70 0.91 -2.10"]}, "heaped": {"shape": "planar", "raised_atoms": 1, "distances_between_neighbours_ang": [2.3, 2.3, 2.46], "each_atom's_nearest_in_the_slab_ang": ["S 3.87", "S 2.29, S 2.30, S 2.30", "S 2.21"], "heights_over_the_clean_slab's_highest_atom_but_H_ang": [3.5, 1.32, 1.9], "largest_move_of_a_slab_atom_but_H_ang": 0.08, "bader_charge_e": 0.63, "atoms'_Hirshfeld_moments_muB": [0.0, 0.0, 0.1], "moment_of_the_cell_muB": 1.0, "highest_filled_and_lowest_empty_level_on_the_mesh_from_the_vacuum_eV": [-3.86, -3.71], "binding_within_the_cluster_lifted_off_and_frozen_eV": 3.95, "binding_of_that_frozen_cluster_to_the_slab_eV": 2.8, "distance_to_its_periodic_image_ang": 10.7, "atoms_from_its_middle_ang": ["Cu 0.27 0.15 1.26", "Cu 0.90 0.52 -0.92", "Cu -1.17 -0.67 -0.34"], "nearest_slab_atoms_ang": ["S -2.20 -1.27 -2.19", "S 2.56 1.47 -2.18", "S 0.97 -1.37 -2.23", "S -0.70 1.52 -2.23", "Mo 0.94 0.54 -3.77"]}}, "lone_adatom": {"binding_against_the_free_atom_eV": {"r²SCAN+rVV10": 1.78, "PBEsol": 1.8, "rev-vdW-DF2": 1.4}, "in_r²SCAN+rVV10": {"each_atom's_nearest_in_the_slab_ang": ["S 2.23, S 2.23, S 2.23"], "heights_over_the_clean_slab's_highest_atom_but_H_ang": [1.24], "largest_move_of_a_slab_atom_but_H_ang": 0.07, "bader_charge_e": 0.44, "atoms'_Hirshfeld_moments_muB": [0.3], "moment_of_the_cell_muB": 1.0, "highest_filled_and_lowest_empty_level_on_the_mesh_from_the_vacuum_eV": [-4.4, -4.04]}}, "free_atom's_unpaired_electrons": {"r²SCAN+rVV10": 1.0, "PBEsol": 1.0, "rev-vdW-DF2": 1.0, "HSE06+D3(BJ)": 1.0}, "bulk_metal_cohesive_energy_eV": {"r²SCAN+rVV10": 4.14, "PBEsol": 4.08, "rev-vdW-DF2": 3.6}, "clean_slab_in_r²SCAN+rVV10": {"band_edges_from_the_vacuum_on_a_3x3_mesh_through_Gamma_eV": [-6.16, -4.39]}, "other_runs": "Those of the lone adatom, the clean slab and the other references are in this pair's record of two atoms, and each smaller cluster's in its own.", "run_times": ["relaxations with a learned potential, and not DFT, 3 runs (51 atoms): 1 to 9 s each on one shared H100.", "search for a cluster's structures on the learned potential PET-MAD-S v1.6.0 (51 atoms): 234 s on 8 vCPUs (AMD EPYC).", "search for a cluster's structures on the learned potential PET-OMat-S v1.0.0 (51 atoms): 166 s on 8 vCPUs (AMD EPYC).", "r²SCAN+rVV10 points of a first look at a cluster, in the DFT code, 4 runs (51 atoms): 51 to 72 s each on 8 vCPUs (AMD EPYC).", "r²SCAN+rVV10 points of a first look at a cluster (first steps chosen on PET-MAD-S v1.6.0, corrected to them), in the DFT code, 4 runs (51 atoms): 69 to 79 s each on 8 vCPUs (AMD EPYC).", "r²SCAN+rVV10 points of a first look at a cluster (first steps chosen on PET-OMat-S v1.0.0, corrected to them), in the DFT code, 9 runs (51 atoms): 60 to 95 s each on 8 vCPUs (AMD EPYC).", "r²SCAN+rVV10 points that relax a cluster (first steps chosen on PET-OMat-S v1.0.0, corrected to them), in the DFT code, 2 runs (51 atoms): 47 to 54 s each on 8 vCPUs (AMD EPYC).", "r²SCAN+rVV10 points that relax a cluster (first steps chosen on PET-MAD-S v1.6.0, corrected to them), in the DFT code, 2 runs (51 atoms): 31 to 51 s each on 8 vCPUs (AMD EPYC).", "r²SCAN+rVV10 points that relax a cluster, in the DFT code, 2 runs (51 atoms): 84 to 125 s each on 8 vCPUs (AMD EPYC).", "r²SCAN+rVV10 points that relax a cluster, with the search for lower states (first steps chosen on PET-OMat-S v1.0.0, corrected to them), in the DFT code, 2 runs (51 atoms): 154 to 193 s each on 16 vCPUs (AMD EPYC).", "r²SCAN+rVV10 points that relax a cluster, with the search for lower states, in the DFT code (51 atoms): 308 s on 16 vCPUs (AMD EPYC).", "r²SCAN+rVV10 points that relax a cluster, with the search for lower states (first steps chosen on PET-MAD-S v1.6.0, corrected to them), in the DFT code (51 atoms): 217 s on 16 vCPUs (AMD EPYC).", "PBEsol points that relax a cluster, with the search for lower states (first steps chosen on PET-OMat-S v1.0.0, corrected to them), in the DFT code (51 atoms): 122 s on 16 vCPUs (AMD EPYC).", "rev-vdW-DF2 points that relax a cluster, with the search for lower states (first steps chosen on PET-OMat-S v1.0.0, corrected to them), in the DFT code (51 atoms): 163 s on 16 vCPUs (AMD EPYC).", "r²SCAN+rVV10 single points of a cluster lifted off its slab, with the search for lower states, in the DFT code, 2 runs (3 atoms): 44 to 73 s each on 8 vCPUs (AMD EPYC).", "PBEsol points that relax a cluster, with the search for lower states, in the DFT code (51 atoms): 146 s on 16 vCPUs (AMD EPYC).", "rev-vdW-DF2 points that relax a cluster, with the search for lower states, in the DFT code (51 atoms): 255 s on 16 vCPUs (AMD EPYC)."]}